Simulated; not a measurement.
{"reaction": "In(CH3)3 + CH3SH → In(CH3S)(CH3)2 + CH4", "what": "Protolysis in the gas: the CH3S of CH3SH takes the place of CH3 on In, and that leaves with its H.", "about": "One reaction of two uncharged molecules in the gas. The first is a precursor for atomic layer or chemical vapour deposition, a fragment of one or the product of its earlier exchanges, and the other a co-reactant, etchant, by-product or radical that it may meet. Such reactions run where doses overlap, and are only analogues of those on a surface. The reaction was listed by rule, so the same pair may react faster in another way, and its molecules may never have been made. Each is taken as a monomer, though some, such as BH3 and many of Al's, dimerise. Formulas show which atoms are joined, and no multiple bonds.", "method": {"program": "PySCF 2.15.1, in Gaussian basis sets with density fitting. Elements beyond Kr have scalar-relativistic core potentials, and lighter ones no relativity.", "search": "The learned potential OrbMol-v2 searched each molecule's shapes, conformers and spins. It sought the path from random guesses with the bonds half made, and by drawing the free molecules together, and followed each saddle down on both sides. Isomers of one complex are taken to interconvert freely.", "structures": "The lowest few forms of each molecule and the lowest path's saddles were relaxed in ωB97X-D3(BJ), in def2-TZVP with def2-SVP on C and H. So were that path's intermediates, and the reactants' complex and the deepest one where the potential binds them by over 34 kJ/mol, in one whole spin. That functional also gave the harmonic vibrations (by finite differences), the dipoles, the Mayer bond orders and the Hirshfeld charges, whose free atoms are spherical, spin-restricted Hartree–Fock ones.", "energies": "Single points on those structures in def2-TZVPD, with no counterpoise correction. ωB97M-V is the main method, and each molecule has the spin that is lowest in it. Open shells are unrestricted, and so is a singlet saddle, pair's complex or molecule with a partly filled d shell, where ωB97X-D3(BJ) finds that lower. Those states were tested for stability only in that functional, from which the others start. The d⁰ molecules of Cr, Ru and Os were tested too, unless a doubt says otherwise, but are taken as open shells only where all four functionals prefer that by 8 kJ/mol or more, since exact exchange favours it. Other singlet molecules are restricted and untested. r²SCAN has no exact exchange, and usually puts barriers too low. Spin–orbit coupling is left out, but for the levels of free O, OH and halogen atoms, which are from separate first-order PBE0 runs in our DFT code.", "CCSD(T)": "On restricted Hartree–Fock orbitals with a frozen core, in def2-TZVPP, plus MP2's change on going to def2-QZVPP. It isn't extrapolated to a complete basis. Transition metals' outer s and p shells, and the d shells of Ga to Br and In to I, are correlated in these valence bases with no counterpoise correction, which overbinds their saddles and complexes (by up to 26 kJ/mol, or 39%, in a few tests in MP2).", "thermal_terms": "Ideal gases at 1 bar, of rigid rotors with unscaled harmonic vibrations, each in one conformer. The entropy of modes under about 100 cm⁻¹ is damped by Grimme's formula. All the methods share these terms.", "rates": "Transition-state theory from the free reactants over each saddle, with Eckart's tunnelling. That is in series with their meeting, as hard spheres 5 Å across, and with the products' parting, by detailed balance with such a meeting (or for a single product, with its falling apart at kT/h). They're forward rates, in the limit of high pressure, with any complex in a steady state. An error of 10 kJ/mol changes one eightfold at 300 °C. The shared entropies' error can be tenfold too, and isn't in the spread."}, "known_errors": ["Against measurements on small molecules, ωB97M-V missed three of our five marks. Its reaction enthalpies are off by 7 kJ/mol on average (8%) in 27 cases with no transition metal, which passed, and by 20 (24%) in 14 with one, which missed. Its 16 rates of abstraction are off threefold on average, which passed. Its 12 other rates are off twentyfold, and their changes between like cases by 106%, which missed. The worst are its only two of transition metals: Ti(NMe2)4 with NH3 is ten million times too slow, for no known reason, and Fe(CO)4 with H2, which changes spin, 20,000 times too fast. Its 20 activation energies are off by 7 kJ/mol (42%), which missed. In that order CCSD(T), which lacks that Ti case, is off by 6%, 16%, elevenfold, eightfold and 21%. Four more cases have no calculated rate. Nearly all the rates are of silanes and germanes, and none is of Mo, W, Ru, Rh or Ir, nor of an exchange between centres, a silylation, an addition to an oxo or a transfer of O.", "In 47 random cases with a rate, most of them small, a separate search from other random starts gave one over ten times higher in 1 (2%), by 300,000 times, and over ten times lower in 2.", "DFT refines only the potential's lowest saddle for a stage, unless that fails. "], "molecules": {"In(CH3)3": {"spin": "singlet", "reacting_bonds": ["In–C 2.15 Å, order 1.03"], "charges_e": ["In +0.60"], "dipole_D": 0.01, "symmetry_number": 6}, "CH3SH": {"spin": "singlet", "reacting_bonds": ["H–S 1.34 Å, order 0.98"], "dipole_D": 1.59, "symmetry_number": 1}, "In(CH3S)(CH3)2": {"spin": "singlet", "reacting_bonds": ["In–S 2.38 Å, order 1.05"], "charges_e": ["In +0.56"], "dipole_D": 2.33, "symmetry_number": 1}, "CH4": {"spin": "singlet", "reacting_bonds": ["H–C 1.10 Å, order 1.00"], "dipole_D": 0.0, "symmetry_number": 12}}, "reaction_enthalpy_at_298_K_kJ_mol": {"ωB97M-V": -113.4, "PW6B95-D3(BJ)": -120.3, "PBE0-D3(BJ)": -118.4, "r²SCAN-D4": -122.2, "CCSD(T)": -116.3, "range": "8.8 kJ/mol, 7% of their mean size", "signs": "agree"}, "of_which_zero_point_kJ_mol": 7.7, "reaction_entropy_at_298_K_J_mol_K": -29.1, "ωB97M-V_reaction_free_energy_at_1_bar_kJ_mol": {"100 °C": -102.3, "200 °C": -98.9, "300 °C": -95.4, "400 °C": -91.8}, "paths": [{"whole_spin": "singlet", "tries": 128, "path": "The lowest found. A lower one may exist.", "stages": [{"saddle_between": "the reactants' complex and the products' complex, by descents on the potential, whose saddle is like this one", "imaginary_mode_cm-1": "1275i", "enthalpy_over_the_free_reactants_at_298_K_kJ_mol": {"ωB97M-V": 41.8, "PW6B95-D3(BJ)": 35.2, "PBE0-D3(BJ)": 22.5, "r²SCAN-D4": 14.0, "CCSD(T)": 33.4, "range": "27.8 kJ/mol, 95% of their mean size", "signs": "agree"}, "of_which_zero_point_kJ_mol": -0.4, "entropy_at_298_K_J_mol_K": -170.6, "parting": ["In–C 2.36 Å, order 0.59", "H–S 1.58 Å, order 0.57"], "forming": ["In–S 2.62 Å, order 0.49", "H–C 1.54 Å, order 0.31"], "charge_on_the_first_reactants_atoms_e": 0.02, "structure_Å": "In 0.00 0.00 0.00; C -0.84 -0.59 1.87; H -0.55 -1.62 2.13; H -0.48 0.09 2.67; H -1.94 -0.53 1.84; C 0.02 -0.80 -1.98; H 0.80 -1.58 -2.07; H 0.24 -0.02 -2.72; H -0.95 -1.26 -2.23; C -0.23 2.35 -0.10; H 0.27 3.01 -0.82; H -1.24 2.18 -0.51; H -0.36 2.89 0.85; C 2.99 1.02 -1.19; H 2.19 1.46 -1.81; H 3.87 1.67 -1.23; H 3.24 0.03 -1.60; S 2.42 0.85 0.52; H 1.12 1.72 0.30"}], "lowest_complexes_found": [{"what": "the reactants' complex", "enthalpy_over_the_free_reactants_at_298_K_kJ_mol": {"ωB97M-V": -41.1, "PW6B95-D3(BJ)": -37.8, "PBE0-D3(BJ)": -42.1, "r²SCAN-D4": -43.6, "range": "5.8 kJ/mol, 14% of their mean size", "signs": "agree"}, "entropy_at_298_K_J_mol_K": -148.7, "parting": ["In–C 2.17 Å, order 1.02", "H–S 1.34 Å, order 0.96"], "forming": ["In–S 2.77 Å, order 0.30", "H–C 3.40 Å, order 0.00"], "charge_on_the_first_reactants_atoms_e": -0.23}]}], "rates": {"°C": [100, 200, 300, 400], "log10_rate_constant_cm3_per_molecule_and_s": {"ωB97M-V": [-20.7, -19.5, -18.6, -18.0], "PW6B95-D3(BJ)": [-19.8, -18.8, -18.0, -17.5], "PBE0-D3(BJ)": [-18.1, -17.4, -16.9, -16.5], "r²SCAN-D4": [-16.9, -16.5, -16.1, -15.9], "CCSD(T)": [-19.5, -18.6, -17.9, -17.3], "range": [3.8, 3.0, 2.5, 2.1]}, "ωB97M-V_log10_chance_per_collision": [-11.3, -10.1, -9.3, -8.7], "ωB97M-V_limited_at_300_°C_by": "a saddle", "ωB97M-V_tunnelling_factor_at_the_highest_saddle": [3.2, 2.0, 1.6, 1.4]}, "run_times": ["search over shapes, conformers and spins, with the learned potential OrbMol-v2, 4 runs (5 to 14 atoms): 9 to 37 s each on 4 vCPUs (AMD EPYC, Intel Xeon).", "ωB97X-D3(BJ) relaxations and vibrations, and single points in four functionals, in PySCF, 3 runs (5 to 13 atoms): 15 to 356 s each on 4 vCPUs (AMD EPYC).", "ωB97X-D3(BJ) relaxations and vibrations, and single points in four functionals, in PySCF (14 atoms): 236 s on 8 vCPUs (AMD EPYC).", "search for a reaction's path, with the learned potential OrbMol-v2, 2 runs (19 atoms): 371 to 400 s each on 16 vCPUs (AMD EPYC, Intel Xeon).", "ωB97X-D3(BJ) saddle search and vibrations, and single points in four functionals, in PySCF (19 atoms): 906 s on 8 vCPUs (Intel Xeon).", "ωB97X-D3(BJ) relaxation of a complex, its vibrations, and single points in four functionals, in PySCF (19 atoms): 1,144 s on 8 vCPUs (AMD EPYC).", "CCSD(T) in a triple-zeta basis, and MP2 in that and a quadruple-zeta one, in PySCF (19 atoms): 3,644 s on 32 vCPUs (Intel Xeon).", "CCSD(T) in a triple-zeta basis, and MP2 in that and a quadruple-zeta one, in PySCF (13 atoms): 517 s on 8 vCPUs (AMD EPYC).", "CCSD(T) in a triple-zeta basis, and MP2 in that and a quadruple-zeta one, in PySCF, 2 runs (5 to 6 atoms): 7 to 28 s each on 4 vCPUs (AMD EPYC).", "CCSD(T) in a triple-zeta basis, and MP2 in that and a quadruple-zeta one, in PySCF (14 atoms): 1,521 s on 16 vCPUs (Intel Xeon)."]}